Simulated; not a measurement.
{"material": "amorphous Al₅₆Si₃₂Y₇Sc₅ oxide", "family": "silicate, aluminate and oxynitride glasses", "design": {"Al": 56, "Mg": 0, "Sr": 0, "La": 0, "Y": 7, "Sc": 5, "Ta": 0, "Ti": 0, "nitrogen": 0}, "nominal_atomic_percent": {"Al": 21.05, "Si": 12.03, "Y": 2.63, "Sc": 1.88, "O": 62.41}, "method": "One small cell of this glass, which a learned potential quenched from the melt. r²SCAN in the DFT code relaxed the atoms without spin, in a cell whose volume the potential had set, and HSE06 was run on the result. A gap lies between a cell's highest filled and lowest empty levels at Γ, so tail and defect states count. The formation energy is from the elements' crystals and O₂ and N₂ molecules, with no correction. The quench is many orders of magnitude faster than any real melt's, and the glass has no hydrogen or pores, so a deposited film may be denser or lighter. This composition may crystallise or unmix when it is really melted.", "check_against_measurements": "None of these values has been checked against measurements.", "atoms_in_the_cell": {"Al": 16, "O": 48, "Sc": 2, "Si": 9, "Y": 2}, "shows_crystalline_order": false, "formation_energy_ev_per_atom": -3.139, "r2scan_gap_ev": 4.554, "hse06_gap_ev": 5.664, "relaxation": {"converged": true, "steps": 7, "energy_change_ev": -0.071, "largest_force_left_ev_per_angstrom": 0.026}, "structure_from_the_learned_potential": {"cubic_cell_side_angstrom": 9.949, "positions_angstrom": {"Al": [[0.585, 9.824, 3.355], [1.012, 1.327, 0.498], [6.135, 8.64, 0.408], [8.301, 4.938, 2.753], [8.816, 9.688, 9.112], [0.187, 4.811, 0.575], [5.975, 5.243, 7.365], [2.211, 1.014, 7.807], [3.958, 7.372, 4.139], [3.245, 2.088, 4.13], [9.649, 8.596, 6.207], [7.252, 2.803, 6.1], [3.263, 4.863, 5.815], [8.795, 5.495, 5.943], [6.883, 9.743, 7.385], [4.681, 2.163, 6.764]], "O": [[2.11, 0.728, 4.41], [5.998, 8.349, 6.788], [1.667, 5.128, 6.468], [4.377, 5.816, 6.921], [9.22, 0.959, 3.676], [3.368, 8.297, 5.576], [8.145, 8.227, 5.232], [7.032, 1.476, 2.233], [1.423, 0.411, 1.899], [9.463, 1.292, 9.536], [3.152, 5.81, 4.344], [7.099, 6.067, 6.201], [0.602, 5.157, 8.836], [2.644, 3.118, 2.9], [9.811, 8.307, 2.547], [5.361, 9.374, 1.841], [6.382, 1.291, 6.655], [6.869, 4.934, 1.742], [6.165, 3.14, 9.812], [9.563, 8.312, 9.871], [9.781, 6.797, 6.826], [3.49, 0.639, 6.589], [2.184, 7.212, 8.169], [8.596, 3.858, 6.708], [2.932, 7.904, 2.799], [3.646, 3.116, 5.551], [6.511, 5.551, 8.987], [5.684, 7.374, 4.321], [9.289, 6.069, 1.589], [5.872, 3.623, 6.779], [9.097, 5.572, 4.221], [0.895, 8.628, 4.781], [6.994, 9.676, 9.182], [2.22, 0.494, 9.458], [4.111, 2.242, 8.436], [9.015, 3.36, 2.489], [8.653, 9.559, 7.355], [1.309, 2.44, 7.593], [4.528, 1.511, 1.025], [7.385, 7.794, 1.232], [4.741, 1.316, 3.657], [8.588, 4.104, 9.864], [3.722, 3.936, 0.546], [7.438, 2.827, 4.418], [1.268, 9.615, 6.904], [4.64, 8.241, 9.478], [1.651, 5.259, 1.642], [1.201, 3.11, 0.615]], "Sc": [[4.005, 7.716, 7.615], [9.706, 3.145, 8.322]], "Si": [[8.969, 7.704, 1.301], [8.23, 2.112, 3.196], [2.321, 9.566, 5.617], [2.426, 3.84, 1.518], [5.497, 0.991, 2.293], [1.161, 6.112, 7.648], [4.622, 2.722, 9.872], [7.012, 4.504, 0.187], [6.726, 7.562, 5.506]], "Y": [[1.167, 6.591, 3.435], [3.195, 9.154, 1.047]]}}, "structure_relaxed_by_dft": {"cubic_cell_side_angstrom": 9.949, "positions_angstrom": {"Al": [[0.579, 9.833, 3.366], [0.998, 1.317, 0.498], [6.131, 8.626, 0.408], [8.28, 4.943, 2.754], [8.817, 9.697, 9.113], [0.186, 4.804, 0.58], [5.966, 5.251, 7.377], [2.218, 1.01, 7.813], [3.962, 7.362, 4.128], [3.254, 2.085, 4.119], [9.65, 8.593, 6.203], [7.224, 2.823, 6.098], [3.273, 4.859, 5.806], [8.78, 5.48, 5.95], [6.882, 9.739, 7.388], [4.668, 2.148, 6.776]], "O": [[2.122, 0.725, 4.421], [5.992, 8.348, 6.788], [1.682, 5.117, 6.47], [4.37, 5.838, 6.919], [9.212, 0.967, 3.699], [3.369, 8.29, 5.567], [8.149, 8.226, 5.233], [7.049, 1.472, 2.234], [1.409, 0.414, 1.903], [9.463, 1.306, 9.514], [3.15, 5.807, 4.338], [7.091, 6.061, 6.202], [0.626, 5.15, 8.834], [2.646, 3.111, 2.886], [9.816, 8.304, 2.558], [5.36, 9.365, 1.849], [6.383, 1.298, 6.661], [6.856, 4.947, 1.739], [6.179, 3.155, 9.798], [9.564, 8.339, 9.897], [9.788, 6.78, 6.825], [3.504, 0.622, 6.61], [2.188, 7.213, 8.158], [8.587, 3.845, 6.72], [2.923, 7.905, 2.802], [3.646, 3.103, 5.549], [6.516, 5.562, 8.99], [5.689, 7.359, 4.321], [9.299, 6.074, 1.596], [5.838, 3.632, 6.781], [9.074, 5.56, 4.228], [0.902, 8.638, 4.794], [7.0, 9.662, 9.183], [2.213, 0.497, 9.462], [4.089, 2.256, 8.444], [9.007, 3.366, 2.49], [8.66, 9.571, 7.348], [1.287, 2.405, 7.527], [4.549, 1.523, 1.03], [7.384, 7.803, 1.258], [4.741, 1.301, 3.645], [8.593, 4.116, 9.869], [3.729, 3.932, 0.542], [7.422, 2.85, 4.415], [1.288, 9.595, 6.916], [4.63, 8.259, 9.474], [1.659, 5.248, 1.626], [1.203, 3.1, 0.602]], "Sc": [[3.989, 7.734, 7.604], [9.743, 3.148, 8.299]], "Si": [[8.964, 7.711, 1.315], [8.228, 2.125, 3.207], [2.315, 9.549, 5.614], [2.432, 3.826, 1.501], [5.517, 0.982, 2.289], [1.174, 6.102, 7.64], [4.638, 2.727, 9.878], [7.024, 4.514, 0.188], [6.727, 7.563, 5.51]], "Y": [[1.164, 6.59, 3.414], [3.198, 9.185, 1.058]]}}, "run_times": ["a learned potential's quench at 7 K/ps in LAMMPS, 4 melts to a run, 4 runs (399 atoms): 4,223 to 4,359 s each on 4 vCPUs (AMD EPYC).", "a learned potential's quench of 6 small cells in LAMMPS (80 atoms): 204 s on 4 vCPUs (AMD EPYC).", "r²SCAN relaxation, 6 runs (77 to 80 atoms): 23 to 64 s each on 16 vCPUs (Intel Xeon).", "r²SCAN single point, 6 runs (77 to 80 atoms): 7 to 17 s each on 16 vCPUs (Intel Xeon).", "HSE06 single point, 6 runs (77 to 80 atoms): 10 to 27 s each on 16 vCPUs (AMD EPYC, Intel Xeon)."]}